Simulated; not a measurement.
{"series": "Thermal ALD on Mo(110) from Mo(N(CH3)2)4", "what_changes": "the co-reactant", "about": "These values are gathered from the members' own records, and the series may have further members that aren't given here. A pair of members is compared in the methods that have both. The methods disagree on it if two put it in opposite orders, each by more than any stated margin, and it's otherwise too close to tell if one is within that margin. Signs are counted likewise. A percentage is null where the mean size is within the margin. Agreement between methods doesn't show that they're right.", "quantities": [{"quantity": "the lowest temperature at which the film grows, limited or not, in K", "methods_and_checks": ["Our own mean-field simulations of thermal ALD on one face of the film, every 25 °C from 50 to 650 °C, with rate constants from plane-wave DFT: rev-vdW-DF2's structures and vibrations, and each functional's single points. Doses are 10 Pa of the precursor for 2 s and 100 Pa of each co-reactant for 10 s. optB88-vdW is close kin to rev-vdW-DF2, and RPBE has no dispersion, which can give a molecule a false barrier to landing. The model has only the film's own surface and buries free carbon only where a quantity says so, so it can miss the decomposition that ends a real window. It assumes that by-products never return, so that an uphill cycle can run, that a dose of Si or B limits itself, and that just one layer of a compound film can react in a cycle, and mixes freely. It also assumes that H and a co-reactant's own species don't crowd the precursor's, though in DFT's layers they do. Many windows rest on that, so a note gives rev-vdW-DF2's value with shared crowding where it differs. Each cycle has its own list of steps, whose choice can change a carbon-bearing precursor's growth hundreds of times, and decide whether there is any. A full layer can jam, since a step's products need their whole size in it, which can give a false lack of growth. Growth can be very sensitive to those sizes: making one residue 7% smaller cut one cycle's a hundredfold, and giving fragments that differ only in H their own sizes, in place of one, moved some onsets by over 200 K, in several functionals alike. Growth counts as the film's where it's near its composition, the precursor doesn't go on depositing with its residues, and no one foreign solid stays favoured, with over one atom a nm² of its foreign elements on the face, through all the doses (in unlimited growth, the precursor's) of the last cycle, or of most of the last ones where they swing. One usually is after some dose, so a real film may be impure. Growth doesn't count as self-limited where a longer dose of the precursor, or of a co-reactant with Al or Zn, was found to raise the deposit steeply, to several layers. All four functionals put every checked deposition from a halide, a carbonyl or RuO4 too far uphill, by about half of its enthalpy's mean size, so a lack of growth, or etching, may be false even where they agree. This model missed our pass mark against published processes (70% of each outcome right, and temperatures within 50 K, better than guessing their median and 75% in order). So did an earlier version, whose cases guided its changes. It ran at its own doses, on flat faces, and is fitted to no case, but wasn't built blind to any. Growth counted, self-limited or not, at any temperature that the paper tried, unless one foreign solid stayed favoured. The figures are rev-vdW-DF2's. Its new cases are too few for a pass. Of 6 processes that grew the metal, it grew it in 3, but all of those are just old cases with one more dose. In 6 that grew an oxide or a nitride, it grew no metal, but nothing else either. For 7 precursors, its temperatures of decomposition were a mean 219 K from the published ones (42% of the absolute temperature; +162 K with its sign), or 120 K (23%; +40 K) if their carbon can become graphite, against 85 K for guessing their median. Many of the published ones are only upper bounds, and one is disputed. On the old cases, which are no test of the changes, it grew the metal in 19 of the 24 that did (RPBE in 4, and rev-vdW-DF2 in 2 if every adsorbate crowds every other), and wrongly in 3 of the 11 that didn't. It was off by 78 K (16%; +58 K) in 18 lowest reported temperatures of growth, against 47 K for guessing, and by 267 K (50%; +255 K) in 8 of decomposition, or 126 K (24%; +37 K) with graphite, against 86 K. Temperatures outside 50 to 650 °C count as those ends, and without graphite 9 of the 15 precursors didn't decompose below 650 °C. Most of the processes that grew the metal burn the ligands of Ru, Rh or Ir, and none confirms the model's growth from a chloride, or of a silicide or an aluminide. The model also missed our pass mark on published processes for Co, Cu, Ni, Pt, W and four nitrides, with no silicide or aluminide among them. They were listed beforehand, but the model was then changed after runs on closely related cycles, and a few weren't calculated. In rev-vdW-DF2 it grew the metal in 13 of 15 that did (7 if every adsorbate crowds every other, and 4 in RPBE), though two of those were only a Cu precursor's own decomposition. The count stayed at 13 until more of nitrogen's steps were added, which made it 14, but that came after these results had been seen, so the gain is no test. It grew the metal in just 2 of 12 more that had been set aside as poorer tests. It grew a conducting nitride in 2 of 10 that did, and only from 450 °C. Of 28 that gave an oxide, another nitride or nothing, it wrongly grew the conductor in 11 (4 with that crowding), and nothing in 14. With O₂ or O₃ as the only co-reactant, all 12 processes of Co, Cu, Ni and W really gave oxides, but it gave the metal in 7. It was off by a mean 122 K (23% of the absolute temperature; +89 K with its sign) in 11 lowest reported temperatures of growth, most of all on the nitrides, against 79 K for guessing their median. In 11 temperatures of decomposition, many only bounds and none on Cu or Ni, it was off by 264 K (51%; +264 K), or 135 K (26%; +84 K) with graphite, against 66 K. Those figures count as 650 °C the 2 that didn't grow below that, and the 7 that didn't decompose (1 with graphite)."], "members": [{"member": "(CH3)2NNH2", "note": "None up to 923 K in rev-vdW-DF2, r²SCAN+rVV10, optB88-vdW and RPBE. The precursor's carbon has no sink in the model's main runs, so any that stays shuts the face, and limits the growth by assumption. A lack of deposition by the precursor alone, or a window's upper end, is therefore no sign that it's stable. In the other limit, if its carbon can also become graphite with no barrier, which may be too easy, the precursor alone first goes on depositing at 525 °C in rev-vdW-DF2. Only bare C atoms and chains become graphite, so any other fragments can jam the face, and delay that by over 100 K. Near or below the simulated amounts of C*, DFT's layers rebuild the face or react, so their saturation is unsure, and a real face may go on reacting."}, {"member": "(CH3)3CNH2", "note": "None up to 923 K in rev-vdW-DF2, r²SCAN+rVV10, optB88-vdW and RPBE. The precursor's carbon has no sink in the model's main runs, so any that stays shuts the face, and limits the growth by assumption. A lack of deposition by the precursor alone, or a window's upper end, is therefore no sign that it's stable. In the other limit, if its carbon can also become graphite with no barrier, which may be too easy, the precursor alone first goes on depositing at 525 °C in rev-vdW-DF2. Only bare C atoms and chains become graphite, so any other fragments can jam the face, and delay that by over 100 K. Near or below the simulated amounts of C*, DFT's layers rebuild the face or react, so their saturation is unsure, and a real face may go on reacting."}, {"member": "Al(CH3)3", "note": "None up to 923 K in rev-vdW-DF2, r²SCAN+rVV10, optB88-vdW and RPBE. The precursor's carbon has no sink in the model's main runs, so any that stays shuts the face, and limits the growth by assumption. A lack of deposition by the precursor alone, or a window's upper end, is therefore no sign that it's stable. In the other limit, if its carbon can also become graphite with no barrier, which may be too easy, the precursor alone first goes on depositing at 525 °C in rev-vdW-DF2. Only bare C atoms and chains become graphite, so any other fragments can jam the face, and delay that by over 100 K. Near or below the simulated amounts of C*, DFT's layers rebuild the face or react, so their saturation is unsure, and a real face may go on reacting."}, {"member": "AlH3(N(CH3)3)", "note": "None up to 923 K in rev-vdW-DF2, r²SCAN+rVV10, optB88-vdW and RPBE. The precursor's carbon has no sink in the model's main runs, so any that stays shuts the face, and limits the growth by assumption. A lack of deposition by the precursor alone, or a window's upper end, is therefore no sign that it's stable. In the other limit, if its carbon can also become graphite with no barrier, which may be too easy, the precursor alone first goes on depositing at 525 °C in rev-vdW-DF2. Only bare C atoms and chains become graphite, so any other fragments can jam the face, and delay that by over 100 K."}, {"member": "B2H6", "note": "None up to 923 K in rev-vdW-DF2, r²SCAN+rVV10, optB88-vdW and RPBE. The precursor's carbon has no sink in the model's main runs, so any that stays shuts the face, and limits the growth by assumption. A lack of deposition by the precursor alone, or a window's upper end, is therefore no sign that it's stable. In the other limit, if its carbon can also become graphite with no barrier, which may be too easy, the precursor alone first goes on depositing at 525 °C in rev-vdW-DF2. Only bare C atoms and chains become graphite, so any other fragments can jam the face, and delay that by over 100 K."}, {"member": "CH3CH(CH3)OH", "note": "None up to 923 K in rev-vdW-DF2, r²SCAN+rVV10, optB88-vdW and RPBE. The precursor's carbon has no sink in the model's main runs, so any that stays shuts the face, and limits the growth by assumption. A lack of deposition by the precursor alone, or a window's upper end, is therefore no sign that it's stable. In the other limit, if its carbon can also become graphite with no barrier, which may be too easy, the precursor alone first goes on depositing at 525 °C in rev-vdW-DF2. Only bare C atoms and chains become graphite, so any other fragments can jam the face, and delay that by over 100 K."}, {"member": "CH3CH2I and then H2", "note": "None up to 923 K in rev-vdW-DF2, r²SCAN+rVV10, optB88-vdW and RPBE. The precursor's carbon has no sink in the model's main runs, so any that stays shuts the face, and limits the growth by assumption. A lack of deposition by the precursor alone, or a window's upper end, is therefore no sign that it's stable. In the other limit, if its carbon can also become graphite with no barrier, which may be too easy, the precursor alone first goes on depositing at 525 °C in rev-vdW-DF2. Only bare C atoms and chains become graphite, so any other fragments can jam the face, and delay that by over 100 K."}, {"member": "CH3CH2OH", "note": "None up to 923 K in rev-vdW-DF2, r²SCAN+rVV10, optB88-vdW and RPBE. The precursor's carbon has no sink in the model's main runs, so any that stays shuts the face, and limits the growth by assumption. A lack of deposition by the precursor alone, or a window's upper end, is therefore no sign that it's stable. In the other limit, if its carbon can also become graphite with no barrier, which may be too easy, the precursor alone first goes on depositing at 525 °C in rev-vdW-DF2. Only bare C atoms and chains become graphite, so any other fragments can jam the face, and delay that by over 100 K."}, {"member": "CH3OH", "note": "None up to 923 K in rev-vdW-DF2, r²SCAN+rVV10, optB88-vdW and RPBE. The precursor's carbon has no sink in the model's main runs, so any that stays shuts the face, and limits the growth by assumption. A lack of deposition by the precursor alone, or a window's upper end, is therefore no sign that it's stable. In the other limit, if its carbon can also become graphite with no barrier, which may be too easy, the precursor alone first goes on depositing at 525 °C in rev-vdW-DF2. Only bare C atoms and chains become graphite, so any other fragments can jam the face, and delay that by over 100 K. Near or below the simulated amounts of C*, DFT's layers rebuild the face or react, so their saturation is unsure, and a real face may go on reacting."}, {"member": "H2", "note": "None up to 923 K in rev-vdW-DF2, r²SCAN+rVV10, optB88-vdW and RPBE. The precursor's carbon has no sink in the model's main runs, so any that stays shuts the face, and limits the growth by assumption. A lack of deposition by the precursor alone, or a window's upper end, is therefore no sign that it's stable. In the other limit, if its carbon can also become graphite with no barrier, which may be too easy, the precursor alone first goes on depositing at 525 °C in rev-vdW-DF2. Only bare C atoms and chains become graphite, so any other fragments can jam the face, and delay that by over 100 K."}, {"member": "H2O", "note": "None up to 923 K in RPBE. With shared crowding, none. At 525 °C rev-vdW-DF2 favours solid MoC after Mo(N(CH3)2)4, by 0.30 eV an atom; and MoO2 after H2O, by 0.85 eV an atom. The model keeps such atoms on top, for another dose to remove, so a real film may be less pure, or that solid. The precursor's carbon has no sink in the model's main runs, so any that stays shuts the face, and limits the growth by assumption. A lack of deposition by the precursor alone, or a window's upper end, is therefore no sign that it's stable. In the other limit, if its carbon can also become graphite with no barrier, which may be too easy, the precursor alone first goes on depositing at 525 °C in rev-vdW-DF2. Only bare C atoms and chains become graphite, so any other fragments can jam the face, and delay that by over 100 K. Near or below the simulated amounts of O*, DFT's layers rebuild the face or react, so their saturation is unsure, and a real face may go on reacting.", "rev-vdW-DF2": 798.0, "r²SCAN+rVV10": 848.0, "optB88-vdW": 798.0}, {"member": "H2O2", "note": "None up to 923 K in RPBE. With shared crowding, none. At 525 °C rev-vdW-DF2 favours solid MoO2 after H2O2, by 1.38 eV an atom. The model keeps such atoms on top, for another dose to remove, so a real film may be less pure, or that solid. The precursor's carbon has no sink in the model's main runs, so any that stays shuts the face, and limits the growth by assumption. A lack of deposition by the precursor alone, or a window's upper end, is therefore no sign that it's stable. In the other limit, if its carbon can also become graphite with no barrier, which may be too easy, the precursor alone first goes on depositing at 525 °C in rev-vdW-DF2. Only bare C atoms and chains become graphite, so any other fragments can jam the face, and delay that by over 100 K. Near or below the simulated amounts of O*, DFT's layers rebuild the face or react, so their saturation is unsure, and a real face may go on reacting.", "rev-vdW-DF2": 798.0, "r²SCAN+rVV10": 848.0, "optB88-vdW": 773.0}, {"member": "HCHO", "note": "None up to 923 K in rev-vdW-DF2, r²SCAN+rVV10, optB88-vdW and RPBE. The cycles already deposit from 798 K in rev-vdW-DF2 (solid MoC), 848 K in r²SCAN+rVV10 (solid MoC) and 798 K in optB88-vdW (solid C), and only the favouring of that solid keeps this from counting. How much of it would form wasn't calculated. The precursor's carbon has no sink in the model's main runs, so any that stays shuts the face, and limits the growth by assumption. A lack of deposition by the precursor alone, or a window's upper end, is therefore no sign that it's stable. In the other limit, if its carbon can also become graphite with no barrier, which may be too easy, the precursor alone first goes on depositing at 525 °C in rev-vdW-DF2. Only bare C atoms and chains become graphite, so any other fragments can jam the face, and delay that by over 100 K. In rev-vdW-DF2, r²SCAN+rVV10 and optB88-vdW the equations couldn't be integrated at some temperatures up to 400 °C, which count as giving no growth. Near or below the simulated amounts of O*, DFT's layers rebuild the face or react, so their saturation is unsure, and a real face may go on reacting."}, {"member": "HCOOH", "note": "None up to 923 K in RPBE. With shared crowding, none. The cycles already deposit from 348 K in r²SCAN+rVV10 (solid MoO2) and 323 K in optB88-vdW (solid MoO2), and only the favouring of that solid keeps this from counting. How much of it would form wasn't calculated. At 525 °C rev-vdW-DF2 favours solid MoC after Mo(N(CH3)2)4, by 0.30 eV an atom; and MoO2 after HCOOH, by 0.64 eV an atom. The model keeps such atoms on top, for another dose to remove, so a real film may be less pure, or that solid. The precursor's carbon has no sink in the model's main runs, so any that stays shuts the face, and limits the growth by assumption. A lack of deposition by the precursor alone, or a window's upper end, is therefore no sign that it's stable. In the other limit, if its carbon can also become graphite with no barrier, which may be too easy, the precursor alone first goes on depositing at 525 °C in rev-vdW-DF2. Only bare C atoms and chains become graphite, so any other fragments can jam the face, and delay that by over 100 K. Near or below the simulated amounts of O*, DFT's layers rebuild the face or react, so their saturation is unsure, and a real face may go on reacting.", "rev-vdW-DF2": 798.0, "r²SCAN+rVV10": 848.0, "optB88-vdW": 798.0}, {"member": "HI and then H2", "note": "None up to 923 K in rev-vdW-DF2, r²SCAN+rVV10, optB88-vdW and RPBE. The precursor's carbon has no sink in the model's main runs, so any that stays shuts the face, and limits the growth by assumption. A lack of deposition by the precursor alone, or a window's upper end, is therefore no sign that it's stable. In the other limit, if its carbon can also become graphite with no barrier, which may be too easy, the precursor alone first goes on depositing at 525 °C in rev-vdW-DF2. Only bare C atoms and chains become graphite, so any other fragments can jam the face, and delay that by over 100 K."}, {"member": "N2H4", "note": "None up to 923 K in rev-vdW-DF2, r²SCAN+rVV10, optB88-vdW and RPBE. With shared crowding, 823 K. The cycles already deposit from 723 K in rev-vdW-DF2 (solid MoC), 798 K in r²SCAN+rVV10 (solid MoC) and 723 K in optB88-vdW (solid C), and only the favouring of that solid keeps this from counting. How much of it would form wasn't calculated. The precursor's carbon has no sink in the model's main runs, so any that stays shuts the face, and limits the growth by assumption. A lack of deposition by the precursor alone, or a window's upper end, is therefore no sign that it's stable. In the other limit, if its carbon can also become graphite with no barrier, which may be too easy, the precursor alone first goes on depositing at 525 °C in rev-vdW-DF2. Only bare C atoms and chains become graphite, so any other fragments can jam the face, and delay that by over 100 K. Near or below the simulated amounts of C*, CN*, NH* and N*, DFT's layers rebuild the face or react, so their saturation is unsure, and a real face may go on reacting."}, {"member": "N2O", "note": "None up to 923 K in RPBE. With shared crowding, none. The cycles already deposit from 748 K in rev-vdW-DF2 (solid MoN), 823 K in r²SCAN+rVV10 (solid MoN) and 748 K in optB88-vdW (solid MoN), and only the favouring of that solid keeps this from counting. How much of it would form wasn't calculated. The precursor's carbon has no sink in the model's main runs, so any that stays shuts the face, and limits the growth by assumption. A lack of deposition by the precursor alone, or a window's upper end, is therefore no sign that it's stable. In the other limit, if its carbon can also become graphite with no barrier, which may be too easy, the precursor alone first goes on depositing at 525 °C in rev-vdW-DF2. Only bare C atoms and chains become graphite, so any other fragments can jam the face, and delay that by over 100 K. Near or below the simulated amounts of CN* and O*, DFT's layers rebuild the face or react, so their saturation is unsure, and a real face may go on reacting.", "rev-vdW-DF2": 823.0, "r²SCAN+rVV10": 898.0, "optB88-vdW": 823.0}, {"member": "NH3", "note": "None up to 923 K in rev-vdW-DF2, r²SCAN+rVV10, optB88-vdW and RPBE. The cycles already deposit from 923 K in optB88-vdW (solid MoC), and only the favouring of that solid keeps this from counting. How much of it would form wasn't calculated. The precursor's carbon has no sink in the model's main runs, so any that stays shuts the face, and limits the growth by assumption. A lack of deposition by the precursor alone, or a window's upper end, is therefore no sign that it's stable. In the other limit, if its carbon can also become graphite with no barrier, which may be too easy, the precursor alone first goes on depositing at 525 °C in rev-vdW-DF2. Only bare C atoms and chains become graphite, so any other fragments can jam the face, and delay that by over 100 K. Near or below the simulated amounts of C*, DFT's layers rebuild the face or react, so their saturation is unsure, and a real face may go on reacting."}, {"member": "NH3 and then H2", "note": "None up to 923 K in rev-vdW-DF2, r²SCAN+rVV10, optB88-vdW and RPBE. The cycles already deposit from 923 K in optB88-vdW (solid MoC), and only the favouring of that solid keeps this from counting. How much of it would form wasn't calculated. The precursor's carbon has no sink in the model's main runs, so any that stays shuts the face, and limits the growth by assumption. A lack of deposition by the precursor alone, or a window's upper end, is therefore no sign that it's stable. In the other limit, if its carbon can also become graphite with no barrier, which may be too easy, the precursor alone first goes on depositing at 525 °C in rev-vdW-DF2. Only bare C atoms and chains become graphite, so any other fragments can jam the face, and delay that by over 100 K. Near or below the simulated amounts of CN*, DFT's layers rebuild the face or react, so their saturation is unsure, and a real face may go on reacting."}, {"member": "O2", "note": "None up to 923 K in RPBE. With shared crowding, none. At 525 °C rev-vdW-DF2 favours solid MoO2 after O2, by 1.41 eV an atom. The model keeps such atoms on top, for another dose to remove, so a real film may be less pure, or that solid. With O2 or O3 alone, all 12 checked published processes of Co, Cu, Ni and W gave oxides, which can't grow in these cycles, so the growth of metallic Mo is probably false. The precursor's carbon has no sink in the model's main runs, so any that stays shuts the face, and limits the growth by assumption. A lack of deposition by the precursor alone, or a window's upper end, is therefore no sign that it's stable. In the other limit, if its carbon can also become graphite with no barrier, which may be too easy, the precursor alone first goes on depositing at 525 °C in rev-vdW-DF2. Only bare C atoms and chains become graphite, so any other fragments can jam the face, and delay that by over 100 K. Near or below the simulated amounts of O*, DFT's layers rebuild the face or react, so their saturation is unsure, and a real face may go on reacting.", "rev-vdW-DF2": 798.0, "r²SCAN+rVV10": 848.0, "optB88-vdW": 773.0}, {"member": "O2 and then CH3OH", "note": "None up to 923 K in RPBE. With shared crowding, none. At 525 °C rev-vdW-DF2 favours solid MoC after Mo(N(CH3)2)4, by 0.32 eV an atom; and MoO2 after O2, by 1.41 eV an atom; and MoC after CH3OH, by 0.28 eV an atom. The model keeps such atoms on top, for another dose to remove, so a real film may be less pure, or that solid. The precursor's carbon has no sink in the model's main runs, so any that stays shuts the face, and limits the growth by assumption. A lack of deposition by the precursor alone, or a window's upper end, is therefore no sign that it's stable. In the other limit, if its carbon can also become graphite with no barrier, which may be too easy, the precursor alone first goes on depositing at 525 °C in rev-vdW-DF2. Only bare C atoms and chains become graphite, so any other fragments can jam the face, and delay that by over 100 K. Near or below the simulated amounts of CN* and O*, DFT's layers rebuild the face or react, so their saturation is unsure, and a real face may go on reacting.", "rev-vdW-DF2": 798.0, "r²SCAN+rVV10": 848.0, "optB88-vdW": 798.0}, {"member": "O2 and then H2", "note": "None up to 923 K in RPBE. With shared crowding, none. At 525 °C rev-vdW-DF2 favours solid MoC after Mo(N(CH3)2)4, by 0.30 eV an atom; and MoO2 after O2, by 1.41 eV an atom. The model keeps such atoms on top, for another dose to remove, so a real film may be less pure, or that solid. The precursor's carbon has no sink in the model's main runs, so any that stays shuts the face, and limits the growth by assumption. A lack of deposition by the precursor alone, or a window's upper end, is therefore no sign that it's stable. In the other limit, if its carbon can also become graphite with no barrier, which may be too easy, the precursor alone first goes on depositing at 525 °C in rev-vdW-DF2. Only bare C atoms and chains become graphite, so any other fragments can jam the face, and delay that by over 100 K. Near or below the simulated amounts of O*, DFT's layers rebuild the face or react, so their saturation is unsure, and a real face may go on reacting.", "rev-vdW-DF2": 798.0, "r²SCAN+rVV10": 848.0, "optB88-vdW": 798.0}, {"member": "O2 and then NH3", "note": "None up to 923 K in RPBE. With shared crowding, none. The cycles already deposit from 748 K in rev-vdW-DF2 (solid MoN), 823 K in r²SCAN+rVV10 (solid MoN) and 748 K in optB88-vdW (solid MoN), and only the favouring of that solid keeps this from counting. How much of it would form wasn't calculated. The precursor's carbon has no sink in the model's main runs, so any that stays shuts the face, and limits the growth by assumption. A lack of deposition by the precursor alone, or a window's upper end, is therefore no sign that it's stable. In the other limit, if its carbon can also become graphite with no barrier, which may be too easy, the precursor alone first goes on depositing at 525 °C in rev-vdW-DF2. Only bare C atoms and chains become graphite, so any other fragments can jam the face, and delay that by over 100 K. Near or below the simulated amounts of CN* and O*, DFT's layers rebuild the face or react, so their saturation is unsure, and a real face may go on reacting.", "rev-vdW-DF2": 823.0, "r²SCAN+rVV10": 898.0, "optB88-vdW": 823.0}, {"member": "O3", "note": "None up to 923 K in RPBE. With shared crowding, none. The cycles already deposit from 673 K in rev-vdW-DF2 (solid MoO2) and 648 K in optB88-vdW (solid MoO2), and only the favouring of that solid keeps this from counting. How much of it would form wasn't calculated. With O2 or O3 alone, all 12 checked published processes of Co, Cu, Ni and W gave oxides, which can't grow in these cycles, so the growth of metallic Mo is probably false. The precursor's carbon has no sink in the model's main runs, so any that stays shuts the face, and limits the growth by assumption. A lack of deposition by the precursor alone, or a window's upper end, is therefore no sign that it's stable. In the other limit, if its carbon can also become graphite with no barrier, which may be too easy, the precursor alone first goes on depositing at 525 °C in rev-vdW-DF2. Only bare C atoms and chains become graphite, so any other fragments can jam the face, and delay that by over 100 K. Near or below the simulated amounts of O*, DFT's layers rebuild the face or react, so their saturation is unsure, and a real face may go on reacting.", "rev-vdW-DF2": 698.0, "r²SCAN+rVV10": 798.0, "optB88-vdW": 698.0}, {"member": "O3 and then H2", "note": "None up to 923 K in RPBE. With shared crowding, none. At 450 °C rev-vdW-DF2 favours solid MoC after Mo(N(CH3)2)4, by 0.34 eV an atom; and MoO2 after O3, by 1.62 eV an atom. The model keeps such atoms on top, for another dose to remove, so a real film may be less pure, or that solid. The precursor's carbon has no sink in the model's main runs, so any that stays shuts the face, and limits the growth by assumption. A lack of deposition by the precursor alone, or a window's upper end, is therefore no sign that it's stable. In the other limit, if its carbon can also become graphite with no barrier, which may be too easy, the precursor alone first goes on depositing at 525 °C in rev-vdW-DF2. Only bare C atoms and chains become graphite, so any other fragments can jam the face, and delay that by over 100 K. Near or below the simulated amounts of O*, DFT's layers rebuild the face or react, so their saturation is unsure, and a real face may go on reacting.", "rev-vdW-DF2": 723.0, "r²SCAN+rVV10": 823.0, "optB88-vdW": 698.0}, {"member": "Si2H6", "note": "None up to 923 K in rev-vdW-DF2, r²SCAN+rVV10, optB88-vdW and RPBE. The precursor's carbon has no sink in the model's main runs, so any that stays shuts the face, and limits the growth by assumption. A lack of deposition by the precursor alone, or a window's upper end, is therefore no sign that it's stable. In the other limit, if its carbon can also become graphite with no barrier, which may be too easy, the precursor alone first goes on depositing at 525 °C in rev-vdW-DF2. Only bare C atoms and chains become graphite, so any other fragments can jam the face, and delay that by over 100 K."}, {"member": "SiH(CH3)3", "note": "None up to 923 K in rev-vdW-DF2, r²SCAN+rVV10, optB88-vdW and RPBE. The precursor's carbon has no sink in the model's main runs, so any that stays shuts the face, and limits the growth by assumption. A lack of deposition by the precursor alone, or a window's upper end, is therefore no sign that it's stable. In the other limit, if its carbon can also become graphite with no barrier, which may be too easy, the precursor alone first goes on depositing at 525 °C in rev-vdW-DF2. Only bare C atoms and chains become graphite, so any other fragments can jam the face, and delay that by over 100 K. Near or below the simulated amounts of C*, DFT's layers rebuild the face or react, so their saturation is unsure, and a real face may go on reacting."}, {"member": "SiH4", "note": "None up to 923 K in rev-vdW-DF2, r²SCAN+rVV10, optB88-vdW and RPBE. The precursor's carbon has no sink in the model's main runs, so any that stays shuts the face, and limits the growth by assumption. A lack of deposition by the precursor alone, or a window's upper end, is therefore no sign that it's stable. In the other limit, if its carbon can also become graphite with no barrier, which may be too easy, the precursor alone first goes on depositing at 525 °C in rev-vdW-DF2. Only bare C atoms and chains become graphite, so any other fragments can jam the face, and delay that by over 100 K."}, {"member": "Zn(C2H5)2", "note": "None up to 923 K in rev-vdW-DF2, r²SCAN+rVV10, optB88-vdW and RPBE. The precursor's carbon has no sink in the model's main runs, so any that stays shuts the face, and limits the growth by assumption. A lack of deposition by the precursor alone, or a window's upper end, is therefore no sign that it's stable. In the other limit, if its carbon can also become graphite with no barrier, which may be too easy, the precursor alone first goes on depositing at 525 °C in rev-vdW-DF2. Only bare C atoms and chains become graphite, so any other fragments can jam the face, and delay that by over 100 K. Zn leaves as fast as its vapour pressure in the model allows at 50 to 100 °C in rev-vdW-DF2; 200 to 250 °C in r²SCAN+rVV10; 50 to 75 °C in optB88-vdW. That rate is an upper bound, and the pressure can be several powers of ten off, so any etching, onset or end of growth there is unsure."}, {"member": "chd", "note": "None up to 923 K in rev-vdW-DF2, r²SCAN+rVV10, optB88-vdW and RPBE. The precursor's carbon has no sink in the model's main runs, so any that stays shuts the face, and limits the growth by assumption. A lack of deposition by the precursor alone, or a window's upper end, is therefore no sign that it's stable. In the other limit, if its carbon can also become graphite with no barrier, which may be too easy, the precursor alone first goes on depositing at 525 °C in rev-vdW-DF2. Only bare C atoms and chains become graphite, so any other fragments can jam the face, and delay that by over 100 K."}], "agreement": {"margin": 25.0, "all methods": {"on_each_member's_sign": {"agree": 10, "disagree": 0}, "on_each_pair's_order": {"agree": 10, "disagree": 0, "too_close_to_tell": 35}}, "r²SCAN+rVV10 against rev-vdW-DF2": {"on_each_member's_sign": {"agree": 10, "disagree": 0}, "on_each_pair's_order": {"agree": 10, "disagree": 0, "too_close_to_tell": 35}, "mean_difference": 65.0, "mean_absolute_difference_as_percent_of_the_mean_size": 8.3, "mean_absolute_difference_in_changes_between_members_as_percent_of_their_mean_size": 54.8}, "optB88-vdW against rev-vdW-DF2": {"on_each_member's_sign": {"agree": 10, "disagree": 0}, "on_each_pair's_order": {"agree": 16, "disagree": 0, "too_close_to_tell": 29}, "mean_difference": -7.5, "mean_absolute_difference_as_percent_of_the_mean_size": 1.0, "mean_absolute_difference_in_changes_between_members_as_percent_of_their_mean_size": 28.8}}}, {"quantity": "the width of the film's window of self-limited growth up to 400 °C, in K (25 for each temperature in it)", "methods_and_checks": ["Our own mean-field simulations of thermal ALD on one face of the film, every 25 °C from 50 to 650 °C, with rate constants from plane-wave DFT: rev-vdW-DF2's structures and vibrations, and each functional's single points. Doses are 10 Pa of the precursor for 2 s and 100 Pa of each co-reactant for 10 s. optB88-vdW is close kin to rev-vdW-DF2, and RPBE has no dispersion, which can give a molecule a false barrier to landing. The model has only the film's own surface and buries free carbon only where a quantity says so, so it can miss the decomposition that ends a real window. It assumes that by-products never return, so that an uphill cycle can run, that a dose of Si or B limits itself, and that just one layer of a compound film can react in a cycle, and mixes freely. It also assumes that H and a co-reactant's own species don't crowd the precursor's, though in DFT's layers they do. Many windows rest on that, so a note gives rev-vdW-DF2's value with shared crowding where it differs. Each cycle has its own list of steps, whose choice can change a carbon-bearing precursor's growth hundreds of times, and decide whether there is any. A full layer can jam, since a step's products need their whole size in it, which can give a false lack of growth. Growth can be very sensitive to those sizes: making one residue 7% smaller cut one cycle's a hundredfold, and giving fragments that differ only in H their own sizes, in place of one, moved some onsets by over 200 K, in several functionals alike. Growth counts as the film's where it's near its composition, the precursor doesn't go on depositing with its residues, and no one foreign solid stays favoured, with over one atom a nm² of its foreign elements on the face, through all the doses (in unlimited growth, the precursor's) of the last cycle, or of most of the last ones where they swing. One usually is after some dose, so a real film may be impure. Growth doesn't count as self-limited where a longer dose of the precursor, or of a co-reactant with Al or Zn, was found to raise the deposit steeply, to several layers. All four functionals put every checked deposition from a halide, a carbonyl or RuO4 too far uphill, by about half of its enthalpy's mean size, so a lack of growth, or etching, may be false even where they agree. This model missed our pass mark against published processes (70% of each outcome right, and temperatures within 50 K, better than guessing their median and 75% in order). So did an earlier version, whose cases guided its changes. It ran at its own doses, on flat faces, and is fitted to no case, but wasn't built blind to any. Growth counted, self-limited or not, at any temperature that the paper tried, unless one foreign solid stayed favoured. The figures are rev-vdW-DF2's. Its new cases are too few for a pass. Of 6 processes that grew the metal, it grew it in 3, but all of those are just old cases with one more dose. In 6 that grew an oxide or a nitride, it grew no metal, but nothing else either. For 7 precursors, its temperatures of decomposition were a mean 219 K from the published ones (42% of the absolute temperature; +162 K with its sign), or 120 K (23%; +40 K) if their carbon can become graphite, against 85 K for guessing their median. Many of the published ones are only upper bounds, and one is disputed. On the old cases, which are no test of the changes, it grew the metal in 19 of the 24 that did (RPBE in 4, and rev-vdW-DF2 in 2 if every adsorbate crowds every other), and wrongly in 3 of the 11 that didn't. It was off by 78 K (16%; +58 K) in 18 lowest reported temperatures of growth, against 47 K for guessing, and by 267 K (50%; +255 K) in 8 of decomposition, or 126 K (24%; +37 K) with graphite, against 86 K. Temperatures outside 50 to 650 °C count as those ends, and without graphite 9 of the 15 precursors didn't decompose below 650 °C. Most of the processes that grew the metal burn the ligands of Ru, Rh or Ir, and none confirms the model's growth from a chloride, or of a silicide or an aluminide. The model also missed our pass mark on published processes for Co, Cu, Ni, Pt, W and four nitrides, with no silicide or aluminide among them. They were listed beforehand, but the model was then changed after runs on closely related cycles, and a few weren't calculated. In rev-vdW-DF2 it grew the metal in 13 of 15 that did (7 if every adsorbate crowds every other, and 4 in RPBE), though two of those were only a Cu precursor's own decomposition. The count stayed at 13 until more of nitrogen's steps were added, which made it 14, but that came after these results had been seen, so the gain is no test. It grew the metal in just 2 of 12 more that had been set aside as poorer tests. It grew a conducting nitride in 2 of 10 that did, and only from 450 °C. Of 28 that gave an oxide, another nitride or nothing, it wrongly grew the conductor in 11 (4 with that crowding), and nothing in 14. With O₂ or O₃ as the only co-reactant, all 12 processes of Co, Cu, Ni and W really gave oxides, but it gave the metal in 7. It was off by a mean 122 K (23% of the absolute temperature; +89 K with its sign) in 11 lowest reported temperatures of growth, most of all on the nitrides, against 79 K for guessing their median. In 11 temperatures of decomposition, many only bounds and none on Cu or Ni, it was off by 264 K (51%; +264 K), or 135 K (26%; +84 K) with graphite, against 66 K. Those figures count as 650 °C the 2 that didn't grow below that, and the 7 that didn't decompose (1 with graphite)."], "members": [{"member": "(CH3)2NNH2", "note": "The precursor's carbon has no sink in the model's main runs, so any that stays shuts the face, and limits the growth by assumption. A lack of deposition by the precursor alone, or a window's upper end, is therefore no sign that it's stable. In the other limit, if its carbon can also become graphite with no barrier, which may be too easy, the precursor alone first goes on depositing at 525 °C in rev-vdW-DF2. Only bare C atoms and chains become graphite, so any other fragments can jam the face, and delay that by over 100 K. Near or below the simulated amounts of C*, DFT's layers rebuild the face or react, so their saturation is unsure, and a real face may go on reacting.", "rev-vdW-DF2": 0.0, "r²SCAN+rVV10": 0.0, "optB88-vdW": 0.0, "RPBE": 0.0}, {"member": "(CH3)3CNH2", "note": "The precursor's carbon has no sink in the model's main runs, so any that stays shuts the face, and limits the growth by assumption. A lack of deposition by the precursor alone, or a window's upper end, is therefore no sign that it's stable. In the other limit, if its carbon can also become graphite with no barrier, which may be too easy, the precursor alone first goes on depositing at 525 °C in rev-vdW-DF2. Only bare C atoms and chains become graphite, so any other fragments can jam the face, and delay that by over 100 K. Near or below the simulated amounts of C*, DFT's layers rebuild the face or react, so their saturation is unsure, and a real face may go on reacting.", "rev-vdW-DF2": 0.0, "r²SCAN+rVV10": 0.0, "optB88-vdW": 0.0, "RPBE": 0.0}, {"member": "Al(CH3)3", "note": "The precursor's carbon has no sink in the model's main runs, so any that stays shuts the face, and limits the growth by assumption. A lack of deposition by the precursor alone, or a window's upper end, is therefore no sign that it's stable. In the other limit, if its carbon can also become graphite with no barrier, which may be too easy, the precursor alone first goes on depositing at 525 °C in rev-vdW-DF2. Only bare C atoms and chains become graphite, so any other fragments can jam the face, and delay that by over 100 K. Near or below the simulated amounts of C*, DFT's layers rebuild the face or react, so their saturation is unsure, and a real face may go on reacting.", "rev-vdW-DF2": 0.0, "r²SCAN+rVV10": 0.0, "optB88-vdW": 0.0, "RPBE": 0.0}, {"member": "AlH3(N(CH3)3)", "note": "The precursor's carbon has no sink in the model's main runs, so any that stays shuts the face, and limits the growth by assumption. A lack of deposition by the precursor alone, or a window's upper end, is therefore no sign that it's stable. In the other limit, if its carbon can also become graphite with no barrier, which may be too easy, the precursor alone first goes on depositing at 525 °C in rev-vdW-DF2. Only bare C atoms and chains become graphite, so any other fragments can jam the face, and delay that by over 100 K.", "rev-vdW-DF2": 0.0, "r²SCAN+rVV10": 0.0, "optB88-vdW": 0.0, "RPBE": 0.0}, {"member": "B2H6", "note": "The precursor's carbon has no sink in the model's main runs, so any that stays shuts the face, and limits the growth by assumption. A lack of deposition by the precursor alone, or a window's upper end, is therefore no sign that it's stable. In the other limit, if its carbon can also become graphite with no barrier, which may be too easy, the precursor alone first goes on depositing at 525 °C in rev-vdW-DF2. Only bare C atoms and chains become graphite, so any other fragments can jam the face, and delay that by over 100 K.", "rev-vdW-DF2": 0.0, "r²SCAN+rVV10": 0.0, "optB88-vdW": 0.0, "RPBE": 0.0}, {"member": "CH3CH(CH3)OH", "note": "The precursor's carbon has no sink in the model's main runs, so any that stays shuts the face, and limits the growth by assumption. A lack of deposition by the precursor alone, or a window's upper end, is therefore no sign that it's stable. In the other limit, if its carbon can also become graphite with no barrier, which may be too easy, the precursor alone first goes on depositing at 525 °C in rev-vdW-DF2. Only bare C atoms and chains become graphite, so any other fragments can jam the face, and delay that by over 100 K.", "rev-vdW-DF2": 0.0, "r²SCAN+rVV10": 0.0, "optB88-vdW": 0.0, "RPBE": 0.0}, {"member": "CH3CH2I and then H2", "note": "The precursor's carbon has no sink in the model's main runs, so any that stays shuts the face, and limits the growth by assumption. A lack of deposition by the precursor alone, or a window's upper end, is therefore no sign that it's stable. In the other limit, if its carbon can also become graphite with no barrier, which may be too easy, the precursor alone first goes on depositing at 525 °C in rev-vdW-DF2. Only bare C atoms and chains become graphite, so any other fragments can jam the face, and delay that by over 100 K.", "rev-vdW-DF2": 0.0, "r²SCAN+rVV10": 0.0, "optB88-vdW": 0.0, "RPBE": 0.0}, {"member": "CH3CH2OH", "note": "The precursor's carbon has no sink in the model's main runs, so any that stays shuts the face, and limits the growth by assumption. A lack of deposition by the precursor alone, or a window's upper end, is therefore no sign that it's stable. In the other limit, if its carbon can also become graphite with no barrier, which may be too easy, the precursor alone first goes on depositing at 525 °C in rev-vdW-DF2. Only bare C atoms and chains become graphite, so any other fragments can jam the face, and delay that by over 100 K.", "rev-vdW-DF2": 0.0, "r²SCAN+rVV10": 0.0, "optB88-vdW": 0.0, "RPBE": 0.0}, {"member": "CH3OH", "note": "The precursor's carbon has no sink in the model's main runs, so any that stays shuts the face, and limits the growth by assumption. A lack of deposition by the precursor alone, or a window's upper end, is therefore no sign that it's stable. In the other limit, if its carbon can also become graphite with no barrier, which may be too easy, the precursor alone first goes on depositing at 525 °C in rev-vdW-DF2. Only bare C atoms and chains become graphite, so any other fragments can jam the face, and delay that by over 100 K. Near or below the simulated amounts of C*, DFT's layers rebuild the face or react, so their saturation is unsure, and a real face may go on reacting.", "rev-vdW-DF2": 0.0, "r²SCAN+rVV10": 0.0, "optB88-vdW": 0.0, "RPBE": 0.0}, {"member": "H2", "note": "The precursor's carbon has no sink in the model's main runs, so any that stays shuts the face, and limits the growth by assumption. A lack of deposition by the precursor alone, or a window's upper end, is therefore no sign that it's stable. In the other limit, if its carbon can also become graphite with no barrier, which may be too easy, the precursor alone first goes on depositing at 525 °C in rev-vdW-DF2. Only bare C atoms and chains become graphite, so any other fragments can jam the face, and delay that by over 100 K.", "rev-vdW-DF2": 0.0, "r²SCAN+rVV10": 0.0, "optB88-vdW": 0.0, "RPBE": 0.0}, {"member": "H2O", "note": "The precursor's carbon has no sink in the model's main runs, so any that stays shuts the face, and limits the growth by assumption. A lack of deposition by the precursor alone, or a window's upper end, is therefore no sign that it's stable. In the other limit, if its carbon can also become graphite with no barrier, which may be too easy, the precursor alone first goes on depositing at 525 °C in rev-vdW-DF2. Only bare C atoms and chains become graphite, so any other fragments can jam the face, and delay that by over 100 K. Near or below the simulated amounts of O*, DFT's layers rebuild the face or react, so their saturation is unsure, and a real face may go on reacting.", "rev-vdW-DF2": 0.0, "r²SCAN+rVV10": 0.0, "optB88-vdW": 0.0, "RPBE": 0.0}, {"member": "H2O2", "note": "The precursor's carbon has no sink in the model's main runs, so any that stays shuts the face, and limits the growth by assumption. A lack of deposition by the precursor alone, or a window's upper end, is therefore no sign that it's stable. In the other limit, if its carbon can also become graphite with no barrier, which may be too easy, the precursor alone first goes on depositing at 525 °C in rev-vdW-DF2. Only bare C atoms and chains become graphite, so any other fragments can jam the face, and delay that by over 100 K. Near or below the simulated amounts of O*, DFT's layers rebuild the face or react, so their saturation is unsure, and a real face may go on reacting.", "rev-vdW-DF2": 0.0, "r²SCAN+rVV10": 0.0, "optB88-vdW": 0.0, "RPBE": 0.0}, {"member": "HCHO", "note": "The precursor's carbon has no sink in the model's main runs, so any that stays shuts the face, and limits the growth by assumption. A lack of deposition by the precursor alone, or a window's upper end, is therefore no sign that it's stable. In the other limit, if its carbon can also become graphite with no barrier, which may be too easy, the precursor alone first goes on depositing at 525 °C in rev-vdW-DF2. Only bare C atoms and chains become graphite, so any other fragments can jam the face, and delay that by over 100 K. In rev-vdW-DF2, r²SCAN+rVV10 and optB88-vdW the equations couldn't be integrated at some temperatures up to 400 °C, which count as giving no growth. Near or below the simulated amounts of O*, DFT's layers rebuild the face or react, so their saturation is unsure, and a real face may go on reacting.", "rev-vdW-DF2": 0.0, "r²SCAN+rVV10": 0.0, "optB88-vdW": 0.0, "RPBE": 0.0}, {"member": "HCOOH", "note": "The precursor's carbon has no sink in the model's main runs, so any that stays shuts the face, and limits the growth by assumption. A lack of deposition by the precursor alone, or a window's upper end, is therefore no sign that it's stable. In the other limit, if its carbon can also become graphite with no barrier, which may be too easy, the precursor alone first goes on depositing at 525 °C in rev-vdW-DF2. Only bare C atoms and chains become graphite, so any other fragments can jam the face, and delay that by over 100 K. Near or below the simulated amounts of O*, DFT's layers rebuild the face or react, so their saturation is unsure, and a real face may go on reacting.", "rev-vdW-DF2": 0.0, "r²SCAN+rVV10": 0.0, "optB88-vdW": 0.0, "RPBE": 0.0}, {"member": "HI and then H2", "note": "The precursor's carbon has no sink in the model's main runs, so any that stays shuts the face, and limits the growth by assumption. A lack of deposition by the precursor alone, or a window's upper end, is therefore no sign that it's stable. In the other limit, if its carbon can also become graphite with no barrier, which may be too easy, the precursor alone first goes on depositing at 525 °C in rev-vdW-DF2. Only bare C atoms and chains become graphite, so any other fragments can jam the face, and delay that by over 100 K.", "rev-vdW-DF2": 0.0, "r²SCAN+rVV10": 0.0, "optB88-vdW": 0.0, "RPBE": 0.0}, {"member": "N2H4", "note": "The precursor's carbon has no sink in the model's main runs, so any that stays shuts the face, and limits the growth by assumption. A lack of deposition by the precursor alone, or a window's upper end, is therefore no sign that it's stable. In the other limit, if its carbon can also become graphite with no barrier, which may be too easy, the precursor alone first goes on depositing at 525 °C in rev-vdW-DF2. Only bare C atoms and chains become graphite, so any other fragments can jam the face, and delay that by over 100 K. Near or below the simulated amounts of C*, CN*, NH* and N*, DFT's layers rebuild the face or react, so their saturation is unsure, and a real face may go on reacting.", "rev-vdW-DF2": 0.0, "r²SCAN+rVV10": 0.0, "optB88-vdW": 0.0, "RPBE": 0.0}, {"member": "N2O", "note": "The precursor's carbon has no sink in the model's main runs, so any that stays shuts the face, and limits the growth by assumption. A lack of deposition by the precursor alone, or a window's upper end, is therefore no sign that it's stable. In the other limit, if its carbon can also become graphite with no barrier, which may be too easy, the precursor alone first goes on depositing at 525 °C in rev-vdW-DF2. Only bare C atoms and chains become graphite, so any other fragments can jam the face, and delay that by over 100 K. Near or below the simulated amounts of CN* and O*, DFT's layers rebuild the face or react, so their saturation is unsure, and a real face may go on reacting.", "rev-vdW-DF2": 0.0, "r²SCAN+rVV10": 0.0, "optB88-vdW": 0.0, "RPBE": 0.0}, {"member": "NH3", "note": "The precursor's carbon has no sink in the model's main runs, so any that stays shuts the face, and limits the growth by assumption. A lack of deposition by the precursor alone, or a window's upper end, is therefore no sign that it's stable. In the other limit, if its carbon can also become graphite with no barrier, which may be too easy, the precursor alone first goes on depositing at 525 °C in rev-vdW-DF2. Only bare C atoms and chains become graphite, so any other fragments can jam the face, and delay that by over 100 K. Near or below the simulated amounts of C*, DFT's layers rebuild the face or react, so their saturation is unsure, and a real face may go on reacting.", "rev-vdW-DF2": 0.0, "r²SCAN+rVV10": 0.0, "optB88-vdW": 0.0, "RPBE": 0.0}, {"member": "NH3 and then H2", "note": "The precursor's carbon has no sink in the model's main runs, so any that stays shuts the face, and limits the growth by assumption. A lack of deposition by the precursor alone, or a window's upper end, is therefore no sign that it's stable. In the other limit, if its carbon can also become graphite with no barrier, which may be too easy, the precursor alone first goes on depositing at 525 °C in rev-vdW-DF2. Only bare C atoms and chains become graphite, so any other fragments can jam the face, and delay that by over 100 K. Near or below the simulated amounts of CN*, DFT's layers rebuild the face or react, so their saturation is unsure, and a real face may go on reacting.", "rev-vdW-DF2": 0.0, "r²SCAN+rVV10": 0.0, "optB88-vdW": 0.0, "RPBE": 0.0}, {"member": "O2", "note": "With O2 or O3 alone, all 12 checked published processes of Co, Cu, Ni and W gave oxides, which can't grow in these cycles, so the growth of metallic Mo is probably false. The precursor's carbon has no sink in the model's main runs, so any that stays shuts the face, and limits the growth by assumption. A lack of deposition by the precursor alone, or a window's upper end, is therefore no sign that it's stable. In the other limit, if its carbon can also become graphite with no barrier, which may be too easy, the precursor alone first goes on depositing at 525 °C in rev-vdW-DF2. Only bare C atoms and chains become graphite, so any other fragments can jam the face, and delay that by over 100 K. Near or below the simulated amounts of O*, DFT's layers rebuild the face or react, so their saturation is unsure, and a real face may go on reacting.", "rev-vdW-DF2": 0.0, "r²SCAN+rVV10": 0.0, "optB88-vdW": 0.0, "RPBE": 0.0}, {"member": "O2 and then CH3OH", "note": "The precursor's carbon has no sink in the model's main runs, so any that stays shuts the face, and limits the growth by assumption. A lack of deposition by the precursor alone, or a window's upper end, is therefore no sign that it's stable. In the other limit, if its carbon can also become graphite with no barrier, which may be too easy, the precursor alone first goes on depositing at 525 °C in rev-vdW-DF2. Only bare C atoms and chains become graphite, so any other fragments can jam the face, and delay that by over 100 K. Near or below the simulated amounts of CN* and O*, DFT's layers rebuild the face or react, so their saturation is unsure, and a real face may go on reacting.", "rev-vdW-DF2": 0.0, "r²SCAN+rVV10": 0.0, "optB88-vdW": 0.0, "RPBE": 0.0}, {"member": "O2 and then H2", "note": "The precursor's carbon has no sink in the model's main runs, so any that stays shuts the face, and limits the growth by assumption. A lack of deposition by the precursor alone, or a window's upper end, is therefore no sign that it's stable. In the other limit, if its carbon can also become graphite with no barrier, which may be too easy, the precursor alone first goes on depositing at 525 °C in rev-vdW-DF2. Only bare C atoms and chains become graphite, so any other fragments can jam the face, and delay that by over 100 K. Near or below the simulated amounts of O*, DFT's layers rebuild the face or react, so their saturation is unsure, and a real face may go on reacting.", "rev-vdW-DF2": 0.0, "r²SCAN+rVV10": 0.0, "optB88-vdW": 0.0, "RPBE": 0.0}, {"member": "O2 and then NH3", "note": "The precursor's carbon has no sink in the model's main runs, so any that stays shuts the face, and limits the growth by assumption. A lack of deposition by the precursor alone, or a window's upper end, is therefore no sign that it's stable. In the other limit, if its carbon can also become graphite with no barrier, which may be too easy, the precursor alone first goes on depositing at 525 °C in rev-vdW-DF2. Only bare C atoms and chains become graphite, so any other fragments can jam the face, and delay that by over 100 K. Near or below the simulated amounts of CN* and O*, DFT's layers rebuild the face or react, so their saturation is unsure, and a real face may go on reacting.", "rev-vdW-DF2": 0.0, "r²SCAN+rVV10": 0.0, "optB88-vdW": 0.0, "RPBE": 0.0}, {"member": "O3", "note": "With O2 or O3 alone, all 12 checked published processes of Co, Cu, Ni and W gave oxides, which can't grow in these cycles, so the growth of metallic Mo is probably false. The precursor's carbon has no sink in the model's main runs, so any that stays shuts the face, and limits the growth by assumption. A lack of deposition by the precursor alone, or a window's upper end, is therefore no sign that it's stable. In the other limit, if its carbon can also become graphite with no barrier, which may be too easy, the precursor alone first goes on depositing at 525 °C in rev-vdW-DF2. Only bare C atoms and chains become graphite, so any other fragments can jam the face, and delay that by over 100 K. Near or below the simulated amounts of O*, DFT's layers rebuild the face or react, so their saturation is unsure, and a real face may go on reacting.", "rev-vdW-DF2": 0.0, "r²SCAN+rVV10": 0.0, "optB88-vdW": 0.0, "RPBE": 0.0}, {"member": "O3 and then H2", "note": "The precursor's carbon has no sink in the model's main runs, so any that stays shuts the face, and limits the growth by assumption. A lack of deposition by the precursor alone, or a window's upper end, is therefore no sign that it's stable. In the other limit, if its carbon can also become graphite with no barrier, which may be too easy, the precursor alone first goes on depositing at 525 °C in rev-vdW-DF2. Only bare C atoms and chains become graphite, so any other fragments can jam the face, and delay that by over 100 K. Near or below the simulated amounts of O*, DFT's layers rebuild the face or react, so their saturation is unsure, and a real face may go on reacting.", "rev-vdW-DF2": 0.0, "r²SCAN+rVV10": 0.0, "optB88-vdW": 0.0, "RPBE": 0.0}, {"member": "Si2H6", "note": "The precursor's carbon has no sink in the model's main runs, so any that stays shuts the face, and limits the growth by assumption. A lack of deposition by the precursor alone, or a window's upper end, is therefore no sign that it's stable. In the other limit, if its carbon can also become graphite with no barrier, which may be too easy, the precursor alone first goes on depositing at 525 °C in rev-vdW-DF2. Only bare C atoms and chains become graphite, so any other fragments can jam the face, and delay that by over 100 K.", "rev-vdW-DF2": 0.0, "r²SCAN+rVV10": 0.0, "optB88-vdW": 0.0, "RPBE": 0.0}, {"member": "SiH(CH3)3", "note": "The precursor's carbon has no sink in the model's main runs, so any that stays shuts the face, and limits the growth by assumption. A lack of deposition by the precursor alone, or a window's upper end, is therefore no sign that it's stable. In the other limit, if its carbon can also become graphite with no barrier, which may be too easy, the precursor alone first goes on depositing at 525 °C in rev-vdW-DF2. Only bare C atoms and chains become graphite, so any other fragments can jam the face, and delay that by over 100 K. Near or below the simulated amounts of C*, DFT's layers rebuild the face or react, so their saturation is unsure, and a real face may go on reacting.", "rev-vdW-DF2": 0.0, "r²SCAN+rVV10": 0.0, "optB88-vdW": 0.0, "RPBE": 0.0}, {"member": "SiH4", "note": "The precursor's carbon has no sink in the model's main runs, so any that stays shuts the face, and limits the growth by assumption. A lack of deposition by the precursor alone, or a window's upper end, is therefore no sign that it's stable. In the other limit, if its carbon can also become graphite with no barrier, which may be too easy, the precursor alone first goes on depositing at 525 °C in rev-vdW-DF2. Only bare C atoms and chains become graphite, so any other fragments can jam the face, and delay that by over 100 K.", "rev-vdW-DF2": 0.0, "r²SCAN+rVV10": 0.0, "optB88-vdW": 0.0, "RPBE": 0.0}, {"member": "Zn(C2H5)2", "note": "The precursor's carbon has no sink in the model's main runs, so any that stays shuts the face, and limits the growth by assumption. A lack of deposition by the precursor alone, or a window's upper end, is therefore no sign that it's stable. In the other limit, if its carbon can also become graphite with no barrier, which may be too easy, the precursor alone first goes on depositing at 525 °C in rev-vdW-DF2. Only bare C atoms and chains become graphite, so any other fragments can jam the face, and delay that by over 100 K. Zn leaves as fast as its vapour pressure in the model allows at 50 to 100 °C in rev-vdW-DF2; 200 to 250 °C in r²SCAN+rVV10; 50 to 75 °C in optB88-vdW. That rate is an upper bound, and the pressure can be several powers of ten off, so any etching, onset or end of growth there is unsure.", "rev-vdW-DF2": 0.0, "r²SCAN+rVV10": 0.0, "optB88-vdW": 0.0, "RPBE": 0.0}, {"member": "chd", "note": "The precursor's carbon has no sink in the model's main runs, so any that stays shuts the face, and limits the growth by assumption. A lack of deposition by the precursor alone, or a window's upper end, is therefore no sign that it's stable. In the other limit, if its carbon can also become graphite with no barrier, which may be too easy, the precursor alone first goes on depositing at 525 °C in rev-vdW-DF2. Only bare C atoms and chains become graphite, so any other fragments can jam the face, and delay that by over 100 K.", "rev-vdW-DF2": 0.0, "r²SCAN+rVV10": 0.0, "optB88-vdW": 0.0, "RPBE": 0.0}], "agreement": {"margin": 25.0, "all methods but RPBE": {"on_each_member's_sign": {"agree": 0, "disagree": 0, "too_close_to_tell": 30}, "on_each_pair's_order": {"agree": 0, "disagree": 0, "too_close_to_tell": 435}}, "all methods": {"on_each_member's_sign": {"agree": 0, "disagree": 0, "too_close_to_tell": 30}, "on_each_pair's_order": {"agree": 0, "disagree": 0, "too_close_to_tell": 435}}, "r²SCAN+rVV10 against rev-vdW-DF2": {"on_each_member's_sign": {"agree": 0, "disagree": 0, "too_close_to_tell": 30}, "on_each_pair's_order": {"agree": 0, "disagree": 0, "too_close_to_tell": 435}, "mean_difference": 0.0, "mean_absolute_difference_as_percent_of_the_mean_size": null, "mean_absolute_difference_in_changes_between_members_as_percent_of_their_mean_size": null}, "optB88-vdW against rev-vdW-DF2": {"on_each_member's_sign": {"agree": 0, "disagree": 0, "too_close_to_tell": 30}, "on_each_pair's_order": {"agree": 0, "disagree": 0, "too_close_to_tell": 435}, "mean_difference": 0.0, "mean_absolute_difference_as_percent_of_the_mean_size": null, "mean_absolute_difference_in_changes_between_members_as_percent_of_their_mean_size": null}, "RPBE against rev-vdW-DF2": {"on_each_member's_sign": {"agree": 0, "disagree": 0, "too_close_to_tell": 30}, "on_each_pair's_order": {"agree": 0, "disagree": 0, "too_close_to_tell": 435}, "mean_difference": 0.0, "mean_absolute_difference_as_percent_of_the_mean_size": null, "mean_absolute_difference_in_changes_between_members_as_percent_of_their_mean_size": null}}}]}